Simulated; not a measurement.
{"series": "Local modes of C_O–Si_Hf in monoclinic HfO₂, by charge", "what_changes": "the charge", "about": "These values are gathered from the members' own records, and the series may have further members that aren't given here. A pair of members is compared in the methods that have both. The methods disagree on it if two put it in opposite orders, each by more than any stated margin, and it's otherwise too close to tell if one is within that margin. Signs are counted likewise. A percentage is null where the mean size is within the margin. Agreement between methods doesn't show that they're right.", "quantities": [{"quantity": "the harmonic wavenumber of the highest local vibrational mode of the defect's light atoms and their neighbours, in cm⁻¹", "methods_and_checks": ["Plane-wave PAW DFT in VASP, by finite displacements, in cells of 64 to 224 sites. Each method relaxes the defect itself, on one fixed lattice. A mode counts as local only outside the host's phonon bands, so a defect with none may still vibrate faster than one whose mode lies in a gap between them. Another method's value is for the mode that is highest in r²SCAN, though it may not be that method's own highest. It's r²SCAN's value times their ratio, which may be from a smaller cell or fewer k-points. A small v is a vacancy. For modes of heavier atoms, r²SCAN passed a check against 45 measured lines in semiconductors, with none in an oxide. It found no mode for one. Its harmonic values of the rest were 2.0% off on average and 9% at worst, and its changes between defects in one host were 8% off, with the right sign in 269 of the 270 that were over 3%. HSE06 was about 2% off, and PBEsol and RPBE 3 to 4% too low."], "members": [{"member": "-2", "note": "In r²SCAN it lies 10% above the host's phonon bands. The light atom with the largest share is Si (14%), which is nearest to O at 1.67 Å and O at 1.70 Å.", "r²SCAN": 903.0, "HSE06": 905.0, "PBEsol": 873.0, "RPBE": 881.0}, {"member": "+2", "note": "In r²SCAN it lies 26% above the host's phonon bands. The light atom with the largest share is C (67%), which is nearest to O at 1.43 Å and O at 1.48 Å.", "r²SCAN": 1033.0, "HSE06": 1059.0, "PBEsol": 1022.0, "RPBE": 1020.0}, {"member": "+3", "note": "In r²SCAN it lies 53% above the host's phonon bands. The light atom with the largest share is C (63%), which is nearest to O at 1.33 Å and O at 1.39 Å.", "r²SCAN": 1256.0, "HSE06": 1295.0, "PBEsol": 1249.0, "RPBE": 1244.0}, {"member": "+4", "note": "In r²SCAN it lies 85% above the host's phonon bands. The light atom with the largest share is C (63%), which is nearest to O at 1.26 Å and O at 1.30 Å.", "r²SCAN": 1519.0, "HSE06": 1574.0, "PBEsol": 1495.0, "RPBE": 1489.0}], "agreement": {"margin": 10.0, "all methods": {"on_each_member's_sign": {"agree": 4, "disagree": 0}, "on_each_pair's_order": {"agree": 6, "disagree": 0}}, "HSE06 against r²SCAN": {"on_each_member's_sign": {"agree": 4, "disagree": 0}, "on_each_pair's_order": {"agree": 6, "disagree": 0}, "mean_difference": 30.5, "mean_absolute_difference_as_percent_of_the_mean_size": 2.6, "mean_absolute_difference_in_changes_between_members_as_percent_of_their_mean_size": 8.3}, "PBEsol against r²SCAN": {"on_each_member's_sign": {"agree": 4, "disagree": 0}, "on_each_pair's_order": {"agree": 6, "disagree": 0}, "mean_difference": -18.0, "mean_absolute_difference_as_percent_of_the_mean_size": 1.5, "mean_absolute_difference_in_changes_between_members_as_percent_of_their_mean_size": 4.0}, "RPBE against r²SCAN": {"on_each_member's_sign": {"agree": 4, "disagree": 0}, "on_each_pair's_order": {"agree": 6, "disagree": 0}, "mean_difference": -19.2, "mean_absolute_difference_as_percent_of_the_mean_size": 1.6, "mean_absolute_difference_in_changes_between_members_as_percent_of_their_mean_size": 3.0}}}]}